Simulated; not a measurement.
{"material": "Fm-3m Au(100) on R-3m CuAlO₂(01-12)", "family": "metals on semiconductors and insulators", "design": {"substrate": "CuAlO2", "film": "Au", "fit": 1}, "method": "One abrupt interface between two stoichiometric slabs in vacuum, at 0 K, with the film strained to the substrate. Indices are on the axes of each space group's standard setting. Each crystal was relaxed beforehand in r²SCAN+rVV10 in VASP. The learned potential PET-MAD ranked its faces and endings, and with D3 chose the arrangement, and but for magnetic metals and some other magnets set the film's thinning and inner displacements and each slab's far face, which DFT holds as they are. r²SCAN+rVV10 in our DFT code (PAW, 480 eV, dipole correction) relaxed up to 6 Å on each side of the interface, and the same atoms of each slab alone, for up to three pairs of endings. The values are those of the pair with the highest work of separation less the cost of its two cuts, which is the potential's less what the bare slabs gain in DFT. Band edges are those of the unstrained bulk crystals in HSE06, plus any spin–orbit shift from r²SCAN in VASP, lined up by the atoms' potentials in each slab's middle, and followed to the interface along any field there.", "check_against_measurements": {"summary": "The barriers were compared with published measurements on 249 pairs, whatever face was measured and with a pair's two barriers related by its measured gap, and were 0.45 eV off for electrons and 0.53 for holes (root mean square), with the largest misses on wide gaps. Their differences between two substrates under one metal beat predicting none, though for electrons only narrowly without the gaps of over 5 eV, but those between two metals on one substrate didn't: they were 0.44 eV off against 0.38, though 70% of those measured at 0.2 eV or more had the right sign. The works were compared with those of 62 pairs, mostly from liquid drops on ceramics or glass and then raised by 28% (the median by which the solid metals' calculated surface energies exceed their liquids' measured surface tensions), and were 0.76 J/m² too high on average, most of all on nitrides, SiC and diamond, and their differences were worse than predicting none (1.04 against 0.54 J/m²). The dipole is unchecked. Where two metals' barriers were calculated to differ by 0.65 eV or more, the measured difference was typically a third of that, so a ranking of metals is the calculation's, and may not hold in real contacts. The 25 electron barriers that were calculated at 0.6 eV or less, with 1.5 eV or more for holes, were 0.5 eV too low on average. About a fifth of the library was added after this comparison: most of its magnets, ordered alloys and semimetals, every crystal of over 24 atoms, and those with Pr, Nd or a noble gas. Eleven electron barriers with those metals, seven of them Cr's, were then 0.77 eV off, or 0.43 without Cr on BN, which was 2.2 eV too low. Three more were stopped unfinished.", "properties": {"electron barrier": {"bar": "missed, with an error in a change of substrate of 0.63 eV, against a bar of 0.40 and 1.31 for predicting no change", "least_change_taken_as_resolved": "0.65 eV"}, "hole barrier": {"bar": "missed, with an error in a change of substrate of 0.80 eV, against a bar of 0.40 and 1.71 for predicting no change", "least_change_taken_as_resolved": "0.8 eV"}}, "failed": {"a barrier's change between two metals on one substrate": "an error of 0.44 eV, against a bar of 0.40 and 0.38 for predicting no change", "work of separation": "an error in a change of 1.04 J/m², against a bar of 0.45 and 0.54 for predicting no change"}}, "warnings": ["Nothing tests how far the two crystals would react in time, or whether this interface could be grown. Other faces, endings or oxygen contents can give very different values."], "caution": "Some of these results are doubtful; see the notes after them.", "substrate": {"formula": "CuAlO2", "space_group": "R-3m", "lattice_lengths_A": [2.834, 2.834, 16.945], "face": "(01-12)", "cells_in_the_ending": 1, "outer_planes_before_relaxing": "O, CuAl at 0.5 Å, O at 1.0 Å, O at 2.4 Å", "on_the_relaxed_bare_face": "each element's outermost atom lies at a depth of 0.0 Å for O, 0.5 Å for Cu and 0.6 Å for Al", "hse06_gap_eV": 3.5, "r2scan_rvv10_gap_without_spin_orbit_coupling_eV": 2.24, "spin_orbit_coupling_included": true, "bare_ionisation_energy_eV": 5.93, "bare_electron_affinity_eV": 2.43}, "film": {"formula": "Au", "space_group": "Fm-3m", "lattice_lengths_A": [4.112, 4.112, 4.112], "face": "(100)", "cells_in_the_ending": 1, "outer_planes_before_relaxing": "Au, Au at 2.1 Å", "note": "The lattice lengths are the unstrained crystal's, and the bare levels the strained film's.", "bare_work_function_eV": 5.16}, "fit": "2 cells of Au(100) on 1 of CuAlO₂(01-12), with [011] along [2-1-10], in 16.7 Å² and 44 atoms; the film is strained by +1.1% and −2.5% in the plane and +1.0% along its normal", "values": {"electron_barrier_eV": 2.0, "hole_barrier_eV": 1.5, "work_of_separation_J_per_m2": 1.06, "shortest_distance_across_A": 2.78, "interface_dipole_eV": 0.73}, "standard_errors": {}, "definitions": {"electron_barrier_eV": "The substrate's conduction edge less the Fermi level.", "hole_barrier_eV": "The Fermi level less the substrate's valence edge.", "work_of_separation_J_per_m2": "The energy to part the interface into two relaxed slabs, with the film still strained.", "shortest_distance_across_A": "The shortest distance between an atom of the substrate and one of the film.", "interface_dipole_eV": "How far joining raises the film's levels against the substrate's, from where a common vacuum level puts them."}, "search": ["the learned potential PET-MAD, with D3's dispersion, relaxed 32 placings, and has a work of separation of 1.04 J/m² for this one", "CuAlO₂ ends, before relaxing and in one cell of its face, in O, CuAl at 0.5 Å, O at 1.0 Å, O at 2.4 Å"], "other_endings": [], "bonding": "shortest distance across 2.78 Å (Au–Cu, the film's atom first); contacts within 1.17 times their covalent radii and 0.7 Å of both atoms' shortest: Au–Cu 12.0 per nm² at 2.78–2.79 Å, Au–Al 6.0 per nm² at 2.88 Å", "structure": {"cell_A": [[2.834, 0.0, 0.0], [0.0, 5.881, 0.0], [0.0, 0.0, 43.2]], "symbols": "O Cu Al O O Cu Al O O Cu Al O O Cu Al O O Cu Al O O Cu Al O O Cu Al O O Cu Al O Au Au Au Au Au Au Au Au Au Au Au Au", "substrate_atoms": 32, "positions_from_the_learned_potential_A": [[1.42, 2.82, 6.56], [1.42, 1.03, 7.05], [2.83, 3.79, 7.12], [1.42, 5.09, 7.47], [2.83, 3.54, 8.96], [0.0, 1.75, 9.43], [1.42, 4.71, 9.4], [2.83, 5.85, 9.91], [1.42, 4.25, 11.26], [1.42, 2.47, 11.76], [0.0, 5.41, 11.76], [1.42, 0.68, 12.28], [0.0, 4.94, 13.6], [0.0, 3.15, 14.12], [1.42, 0.21, 14.12], [0.0, 1.36, 14.64], [1.42, 5.62, 15.96], [1.42, 3.83, 16.48], [0.0, 0.89, 16.48], [1.42, 2.04, 17.0], [0.0, 0.42, 18.32], [0.0, 4.51, 18.84], [1.42, 1.57, 18.84], [0.0, 2.72, 19.34], [1.42, 1.13, 20.7], [1.42, 5.23, 21.15], [2.83, 2.28, 21.2], [1.42, 3.45, 21.63], [0.0, 1.94, 23.12], [0.0, 0.19, 23.79], [1.42, 3.19, 23.48], [0.0, 4.23, 23.95], [0.0, 4.87, 36.64], [1.42, 0.46, 34.57], [0.01, 4.88, 32.48], [1.43, 0.46, 30.41], [0.01, 4.91, 28.3], [1.43, 0.52, 26.14], [0.0, 1.93, 36.64], [1.42, 3.4, 34.57], [0.01, 1.94, 32.48], [1.43, 3.41, 30.4], [0.01, 1.9, 28.35], [1.43, 3.37, 26.36]], "relaxed_positions_A": [[1.42, 2.82, 6.56], [1.42, 1.03, 7.05], [2.83, 3.79, 7.12], [1.42, 5.09, 7.47], [2.83, 3.54, 8.96], [0.0, 1.75, 9.43], [1.42, 4.71, 9.4], [2.83, 5.85, 9.91], [1.42, 4.25, 11.26], [1.42, 2.47, 11.76], [0.0, 5.41, 11.76], [1.42, 0.68, 12.28], [0.0, 4.94, 13.6], [0.0, 3.15, 14.12], [1.42, 0.21, 14.12], [0.0, 1.36, 14.64], [1.42, 5.62, 15.96], [1.42, 3.83, 16.48], [0.0, 0.89, 16.48], [1.42, 2.04, 17.0], [0.0, 0.42, 18.32], [0.0, 4.51, 18.84], [1.42, 1.57, 18.84], [0.0, 2.72, 19.35], [1.42, 1.13, 20.71], [1.42, 5.22, 21.14], [2.84, 2.28, 21.2], [1.42, 3.45, 21.64], [0.0, 1.93, 23.12], [0.0, 0.17, 23.77], [1.42, 3.19, 23.48], [0.0, 4.23, 23.96], [0.01, 4.87, 36.59], [1.42, 0.46, 34.52], [0.01, 4.88, 32.43], [1.43, 0.46, 30.39], [0.01, 4.91, 28.28], [1.42, 0.49, 26.14], [0.01, 1.93, 36.59], [1.42, 3.4, 34.52], [0.01, 1.94, 32.43], [1.43, 3.42, 30.36], [0.01, 1.89, 28.34], [1.43, 3.34, 26.36]], "largest_force_eV_per_A": 0.04}, "notes_on_the_results": {"known_limit": "Against measurements of liquid metals on crystals with a gap, this method's works of separation did worse than predicting no change. They are those of ideal, clean faces, and can be many times the measured ones, above all on diamond, SiC and nitrides. Our DFT code often warns that a k-mesh, which is shifted off Γ, lacks the crystal's symmetry. For 107 bulk crystals with that warning, the HSE06 gaps were within 0.1 eV of VASP's. Its effect on the slabs is untested. "}, "run_times": ["structure search with the learned potential PET-MAD and D3 (44 atoms): 133 s on 16 vCPUs (AMD EPYC).", "r²SCAN+rVV10 potentials and edges of a bulk crystal in our DFT code (4 atoms): 5 s on 16 vCPUs (AMD EPYC).", "HSE06 band edges of a bulk crystal in our DFT code (4 atoms): 6 s on 16 vCPUs (AMD EPYC).", "r²SCAN+rVV10 relaxation of a slab in our DFT code, 3 runs (12 to 44 atoms): 23 to 72 s each on 16 vCPUs (AMD EPYC).", "r²SCAN+rVV10 single point of a slab in our DFT code, 3 runs (12 to 44 atoms): 12 to 82 s each on 16 vCPUs (AMD EPYC)."]}